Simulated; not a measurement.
{"series": "Co clusters on α-cristobalite SiO₂(101) with 4.9 Cl per nm²", "what_changes": "the number of atoms", "about": "These values are gathered from the members' own records, and the series may have further members that aren't given here. A pair of members is compared in the methods that have both. The methods disagree on it if two put it in opposite orders, each by more than any stated margin, and it's otherwise too close to tell if one is within that margin. Signs are counted likewise. A percentage is null where the mean size is within the margin. Agreement between methods doesn't show that they're right.", "quantities": [{"quantity": "heaped less flat, for the whole cluster (positive if flat is lower), in eV", "methods_and_checks": ["Slab DFT in our DFT code, on the lowest flat and heaped clusters that a search with learned potentials and DFT found. Each semilocal method relaxed those, and any hybrid's or VASP's values are single points. A positive binding is a gain. One that breaks or much stretches a bond of the slab counts as reacted, and is used only where no other was found, or where most clusters react. A cluster is heaped if an atom sits on top of others, or stands over 1.2 Å above one and clearly further from the slab, so an upright one counts. Any other is called flat, and can be tilted, puckered or even three-dimensional. Either may be a saddle. This method missed our own marks against measurements. In r²SCAN+rVV10, dimers' binding on metals had a median error of 47% (0.09 eV; always guessing the measured median gives 34%), too strong in 6 of 14, with the right sign in 10 of 11 changes over 0.1 eV. Lone atoms' binding, nearly all on metals, had a median error of 26% (0.53 eV; always guessing the measured median gives 15%), too strong in 21 of 26, with the right sign in 48 of 62 changes over 0.1 eV. Whether the flat cluster of six is the lower gave the observed wetting in 50 of 59 pairs, and wrongly said 'wets' in 9 and 'does not wet' in 0, while guessing that metals alone are wetted gets 50. No nitride, silica or passivated face was among these. The search can miss a form's lowest cluster, and the slab, its mesh or a sheet's cell can be too small. A search of twice the effort from another seed, on 25 random pairs whose surface mostly stays intact, ended over 0.1 eV lower for 8 of 129 structures and as much higher for 1 (by at most 1.2 eV, or 11% of that one's binding against free atoms). It found 6 forms that the first hadn't, and missed 3. With a denser mesh (and a metal one layer thicker) or a wider sheet, the binding per atom of 12 clusters of four against free atoms moved by at most 0.09 eV (2%). Heaped less flat moved by at most 0.11 eV (10% of its mean size), but for one case whose new search missed the lowest heap, by 2.0 eV."], "members": [{"member": "2 atoms", "note": "A reacted structure lies 2.2 eV lower in r²SCAN+rVV10. Its own record lists doubts.", "r²SCAN+rVV10": 0.16, "rev-vdW-DF2": -0.02, "HSE06+D3(BJ)": 0.17}, {"member": "3 atoms", "note": "A reacted structure lies 2.8 eV lower in r²SCAN+rVV10. Its own record lists doubts.", "r²SCAN+rVV10": -0.24}, {"member": "5 atoms", "note": "A reacted structure lies 4.5 eV lower in r²SCAN+rVV10. Its own record lists doubts.", "r²SCAN+rVV10": -0.85}]}, {"quantity": "binding of the last atom, against a lone adatom, in eV", "methods_and_checks": ["Slab DFT in our DFT code, on the lowest flat and heaped clusters that a search with learned potentials and DFT found. Each semilocal method relaxed those, and any hybrid's or VASP's values are single points. A positive binding is a gain. One that breaks or much stretches a bond of the slab counts as reacted, and is used only where no other was found, or where most clusters react. A cluster is heaped if an atom sits on top of others, or stands over 1.2 Å above one and clearly further from the slab, so an upright one counts. Any other is called flat, and can be tilted, puckered or even three-dimensional. Either may be a saddle. This method missed our own marks against measurements. In r²SCAN+rVV10, dimers' binding on metals had a median error of 47% (0.09 eV; always guessing the measured median gives 34%), too strong in 6 of 14, with the right sign in 10 of 11 changes over 0.1 eV. Lone atoms' binding, nearly all on metals, had a median error of 26% (0.53 eV; always guessing the measured median gives 15%), too strong in 21 of 26, with the right sign in 48 of 62 changes over 0.1 eV. Whether the flat cluster of six is the lower gave the observed wetting in 50 of 59 pairs, and wrongly said 'wets' in 9 and 'does not wet' in 0, while guessing that metals alone are wetted gets 50. No nitride, silica or passivated face was among these. The search can miss a form's lowest cluster, and the slab, its mesh or a sheet's cell can be too small. A search of twice the effort from another seed, on 25 random pairs whose surface mostly stays intact, ended over 0.1 eV lower for 8 of 129 structures and as much higher for 1 (by at most 1.2 eV, or 11% of that one's binding against free atoms). It found 6 forms that the first hadn't, and missed 3. With a denser mesh (and a metal one layer thicker) or a wider sheet, the binding per atom of 12 clusters of four against free atoms moved by at most 0.09 eV (2%). Heaped less flat moved by at most 0.11 eV (10% of its mean size), but for one case whose new search missed the lowest heap, by 2.0 eV."], "members": [{"member": "2 atoms", "note": "In r²SCAN+rVV10 the lone adatom has sunk into the surface, while 2 of the 2 atoms of the cluster that the energies use lie over 1.5 Å higher. So its bindings against lone adatoms include the cost of bringing those up, and don't say how atoms bind when they meet on top of the surface. A reacted structure lies 2.2 eV lower in r²SCAN+rVV10. Its own record lists doubts.", "r²SCAN+rVV10": 1.32, "rev-vdW-DF2": 1.11, "HSE06+D3(BJ)": 1.82}, {"member": "3 atoms", "note": "A reacted structure lies 2.8 eV lower in r²SCAN+rVV10. Its own record lists doubts.", "r²SCAN+rVV10": 1.78, "rev-vdW-DF2": 2.09}, {"member": "4 atoms", "note": "In r²SCAN+rVV10 the lone adatom has sunk into the surface, while 2 of the 4 atoms of the cluster that the energies use lie over 1.5 Å higher. So its bindings against lone adatoms include the cost of bringing those up, and don't say how atoms bind when they meet on top of the surface. A reacted structure lies 3.7 eV lower in r²SCAN+rVV10. Its own record lists doubts.", "r²SCAN+rVV10": 2.13, "rev-vdW-DF2": 2.29}, {"member": "5 atoms", "note": "In r²SCAN+rVV10 the lone adatom has sunk into the surface, while 5 of the 5 atoms of the cluster that the energies use lie over 1.5 Å higher. So its bindings against lone adatoms include the cost of bringing those up, and don't say how atoms bind when they meet on top of the surface. A reacted structure lies 4.5 eV lower in r²SCAN+rVV10. Its own record lists doubts.", "r²SCAN+rVV10": 2.5, "rev-vdW-DF2": 2.31}, {"member": "6 atoms", "note": "In r²SCAN+rVV10 the lone adatom has sunk into the surface, while 6 of the 6 atoms of the cluster that the energies use lie over 1.5 Å higher. So its bindings against lone adatoms include the cost of bringing those up, and don't say how atoms bind when they meet on top of the surface. A reacted structure lies 3.3 eV lower in r²SCAN+rVV10. Its own record lists doubts.", "r²SCAN+rVV10": 3.03, "rev-vdW-DF2": 3.44}], "agreement": {"margin": 0.05, "all methods": {"on_each_member's_sign": {"agree": 5, "disagree": 0}, "on_each_pair's_order": {"agree": 9, "disagree": 0, "too_close_to_tell": 1}}, "rev-vdW-DF2 against r²SCAN+rVV10": {"on_each_member's_sign": {"agree": 5, "disagree": 0}, "on_each_pair's_order": {"agree": 9, "disagree": 0, "too_close_to_tell": 1}, "mean_difference": 0.096, "mean_absolute_difference_as_percent_of_the_mean_size": 11.9, "mean_absolute_difference_in_changes_between_members_as_percent_of_their_mean_size": 42.0}}}, {"quantity": "energy per atom over the bulk metal, in eV", "methods_and_checks": ["Slab DFT in our DFT code, on the lowest flat and heaped clusters that a search with learned potentials and DFT found. Each semilocal method relaxed those, and any hybrid's or VASP's values are single points. A positive binding is a gain. One that breaks or much stretches a bond of the slab counts as reacted, and is used only where no other was found, or where most clusters react. A cluster is heaped if an atom sits on top of others, or stands over 1.2 Å above one and clearly further from the slab, so an upright one counts. Any other is called flat, and can be tilted, puckered or even three-dimensional. Either may be a saddle. This method missed our own marks against measurements. In r²SCAN+rVV10, dimers' binding on metals had a median error of 47% (0.09 eV; always guessing the measured median gives 34%), too strong in 6 of 14, with the right sign in 10 of 11 changes over 0.1 eV. Lone atoms' binding, nearly all on metals, had a median error of 26% (0.53 eV; always guessing the measured median gives 15%), too strong in 21 of 26, with the right sign in 48 of 62 changes over 0.1 eV. Whether the flat cluster of six is the lower gave the observed wetting in 50 of 59 pairs, and wrongly said 'wets' in 9 and 'does not wet' in 0, while guessing that metals alone are wetted gets 50. No nitride, silica or passivated face was among these. The search can miss a form's lowest cluster, and the slab, its mesh or a sheet's cell can be too small. A search of twice the effort from another seed, on 25 random pairs whose surface mostly stays intact, ended over 0.1 eV lower for 8 of 129 structures and as much higher for 1 (by at most 1.2 eV, or 11% of that one's binding against free atoms). It found 6 forms that the first hadn't, and missed 3. With a denser mesh (and a metal one layer thicker) or a wider sheet, the binding per atom of 12 clusters of four against free atoms moved by at most 0.09 eV (2%). Heaped less flat moved by at most 0.11 eV (10% of its mean size), but for one case whose new search missed the lowest heap, by 2.0 eV."], "members": [{"member": "2 atoms", "note": "A reacted structure lies 2.2 eV lower in r²SCAN+rVV10. Its own record lists doubts.", "r²SCAN+rVV10": 3.47, "rev-vdW-DF2": 3.59}, {"member": "3 atoms", "note": "A reacted structure lies 2.8 eV lower in r²SCAN+rVV10. Its own record lists doubts.", "r²SCAN+rVV10": 3.1, "rev-vdW-DF2": 3.07}, {"member": "4 atoms", "note": "A reacted structure lies 3.7 eV lower in r²SCAN+rVV10. Its own record lists doubts.", "r²SCAN+rVV10": 2.82, "PBEsol": 2.93, "rev-vdW-DF2": 2.77}, {"member": "5 atoms", "note": "A reacted structure lies 4.5 eV lower in r²SCAN+rVV10. Its own record lists doubts.", "r²SCAN+rVV10": 2.59, "rev-vdW-DF2": 2.58}, {"member": "6 atoms", "note": "A reacted structure lies 3.3 eV lower in r²SCAN+rVV10. Its own record lists doubts.", "r²SCAN+rVV10": 2.34, "PBEsol": 2.43, "rev-vdW-DF2": 2.27}], "agreement": {"margin": 0.04, "all methods": {"on_each_member's_sign": {"agree": 5, "disagree": 0}, "on_each_pair's_order": {"agree": 10, "disagree": 0}}, "rev-vdW-DF2 against r²SCAN+rVV10": {"on_each_member's_sign": {"agree": 5, "disagree": 0}, "on_each_pair's_order": {"agree": 10, "disagree": 0}, "mean_difference": -0.008, "mean_absolute_difference_as_percent_of_the_mean_size": 2.0, "mean_absolute_difference_in_changes_between_members_as_percent_of_their_mean_size": 15.2}, "PBEsol against r²SCAN+rVV10": {"on_each_member's_sign": {"agree": 2, "disagree": 0}, "on_each_pair's_order": {"agree": 1, "disagree": 0}, "mean_difference": 0.1, "mean_absolute_difference_as_percent_of_the_mean_size": 3.9, "mean_absolute_difference_in_changes_between_members_as_percent_of_their_mean_size": 4.2}}}]}